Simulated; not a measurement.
{"reaction": "Cu(P(CH3)3)(acac) + Zn(C2H5)2 → Cu(P(CH3)3)(C2H5) + Zn(C2H5)(acac)", "what": "Exchange of ligands in the gas: acac on Cu changes places with C2H5 on the Zn of Zn(C2H5)2.", "abbreviations": {"acac": "acetylacetonate, C5H7O2"}, "about": "One reaction of two uncharged molecules in the gas. The first is a precursor for atomic layer or chemical vapour deposition, a fragment of one or the product of its earlier exchanges, and the other a co-reactant, etchant, by-product or radical that it may meet. Such reactions run where doses overlap, and are only analogues of those on a surface. The reaction was listed by rule, so the same pair may react faster in another way, and its molecules may never have been made. Each is taken as a monomer, though some, such as BH3 and many of Al's, dimerise. Formulas show which atoms are joined, and no multiple bonds.", "method": {"program": "PySCF 2.15.1, in Gaussian basis sets with density fitting. Elements beyond Kr have scalar-relativistic core potentials, and lighter ones no relativity.", "search": "The learned potential OrbMol-v2 searched each molecule's shapes, conformers and spins. It sought the path from random guesses with the bonds half made, and by drawing the free molecules together, and followed each saddle down on both sides. Isomers of one complex are taken to interconvert freely.", "structures": "The lowest few forms of each molecule and the lowest path's saddles were relaxed in ωB97X-D3(BJ), in def2-TZVP with def2-SVP on C and H. So were that path's intermediates, and the reactants' complex and the deepest one where the potential binds them by over 34 kJ/mol, in one whole spin. That functional also gave the harmonic vibrations (by finite differences), the dipoles, the Mayer bond orders and the Hirshfeld charges, whose free atoms are spherical, spin-restricted Hartree–Fock ones.", "energies": "Single points on those structures in def2-TZVPD, with no counterpoise correction. ωB97M-V is the main method, and each molecule has the spin that is lowest in it. Open shells are unrestricted, and so is a singlet saddle, pair's complex or molecule with a partly filled d shell, where ωB97X-D3(BJ) finds that lower. Those states were tested for stability only in that functional, from which the others start. The d⁰ molecules of Cr, Ru and Os were tested too, unless a doubt says otherwise, but are taken as open shells only where all four functionals prefer that by 8 kJ/mol or more, since exact exchange favours it. Other singlet molecules are restricted and untested. r²SCAN has no exact exchange, and usually puts barriers too low. Spin–orbit coupling is left out, but for the levels of free O, OH and halogen atoms, which are from separate first-order PBE0 runs in our DFT code.", "thermal_terms": "Ideal gases at 1 bar, of rigid rotors with unscaled harmonic vibrations, each in one conformer. The entropy of modes under about 100 cm⁻¹ is damped by Grimme's formula. All the methods share these terms.", "rates": "Transition-state theory from the free reactants over each saddle, with Eckart's tunnelling. That is in series with their meeting, as hard spheres 5 Å across, and with the products' parting, by detailed balance with such a meeting (or for a single product, with its falling apart at kT/h). They're forward rates, in the limit of high pressure, with any complex in a steady state. An error of 10 kJ/mol changes one eightfold at 300 °C. The shared entropies' error can be tenfold too, and isn't in the spread."}, "known_errors": ["Against measurements on small molecules, ωB97M-V missed three of our five marks. Its reaction enthalpies are off by 7 kJ/mol on average (8%) in 27 cases with no transition metal, which passed, and by 20 (24%) in 14 with one, which missed. Its 16 rates of abstraction are off threefold on average, which passed. Its 12 other rates are off twentyfold, and their changes between like cases by 106%, which missed. The worst are its only two of transition metals: Ti(NMe2)4 with NH3 is ten million times too slow, for no known reason, and Fe(CO)4 with H2, which changes spin, 20,000 times too fast. Its 20 activation energies are off by 7 kJ/mol (42%), which missed. In that order CCSD(T), which lacks that Ti case, is off by 6%, 16%, elevenfold, eightfold and 21%. Four more cases have no calculated rate. Nearly all the rates are of silanes and germanes, and none is of Mo, W, Ru, Rh or Ir, nor of an exchange between centres, a silylation, an addition to an oxo or a transfer of O.", "In 47 random cases with a rate, most of them small, a separate search from other random starts gave one over ten times higher in 1 (2%), by 300,000 times, and over ten times lower in 2.", "DFT refines only the potential's lowest saddle for a stage, unless that fails. "], "molecules": {"Cu(P(CH3)3)(acac)": {"spin": "singlet", "reacting_bonds": ["Cu–O 1.99 Å, order 0.41; summed over that group's 2 donor atoms, 0.83"], "charges_e": ["Cu +0.29"], "dipole_D": 3.92, "symmetry_number": 1}, "Zn(C2H5)2": {"spin": "singlet", "reacting_bonds": ["Zn–C 1.96 Å, order 0.97"], "charges_e": ["Zn +0.48"], "dipole_D": 0.13, "symmetry_number": 2}, "Cu(P(CH3)3)(C2H5)": {"spin": "singlet", "reacting_bonds": ["Cu–C 1.95 Å, order 1.00"], "charges_e": ["Cu +0.19"], "dipole_D": 7.07, "symmetry_number": 1}, "Zn(C2H5)(acac)": {"spin": "singlet", "reacting_bonds": ["Zn–O 1.95 Å, order 0.51; summed over that group's 2 donor atoms, 1.01"], "charges_e": ["Zn +0.51"], "dipole_D": 3.21, "symmetry_number": 1}}, "reaction_enthalpy_at_298_K_kJ_mol": {"ωB97M-V": 7.2, "PW6B95-D3(BJ)": 6.8, "PBE0-D3(BJ)": 7.5, "r²SCAN-D4": 10.3, "range": "3.5 kJ/mol, of values near zero", "signs": "agree"}, "of_which_zero_point_kJ_mol": -0.1, "reaction_entropy_at_298_K_J_mol_K": 3.7, "ωB97M-V_reaction_free_energy_at_1_bar_kJ_mol": {"100 °C": 5.8, "200 °C": 5.4, "300 °C": 5.0, "400 °C": 4.6}, "paths": [{"whole_spin": "singlet", "tries": 312, "path": "The lowest that one search found. A lower one may exist.", "another_search": "Those tries were in two searches, of which the other gave a path that DFT didn't confirm whole.", "stages": [{"saddle_between": "the reactants' complex and the products' complex, by descents in DFT", "imaginary_mode_cm-1": "33i", "enthalpy_over_the_free_reactants_at_298_K_kJ_mol": {"ωB97M-V": -28.0, "PW6B95-D3(BJ)": -28.9, "PBE0-D3(BJ)": -23.2, "r²SCAN-D4": -24.7, "range": "5.7 kJ/mol, 22% of their mean size", "signs": "agree"}, "of_which_zero_point_kJ_mol": 0.8, "entropy_at_298_K_J_mol_K": -211.0, "parting": ["Cu–O 1.91 Å, order 0.43", "Zn–C 2.04 Å, order 0.82"], "forming": ["Cu–C 2.68 Å, order 0.11", "Zn–O 2.07 Å, order 0.33; summed over that group's 2 donor atoms, 0.40"], "charge_on_the_first_reactants_atoms_e": 0.27, "structure_Å": "Cu 0.00 0.00 0.00; C 2.61 -0.21 5.49; H 3.55 -0.78 5.54; H 2.80 0.84 5.75; H 1.90 -0.61 6.23; C 1.96 -0.26 4.12; O 0.89 0.38 4.01; C 2.62 -1.01 3.10; H 3.58 -1.45 3.35; C 2.14 -1.22 1.80; C 3.00 -1.94 0.79; H 3.94 -2.32 1.22; H 3.24 -1.25 -0.03; H 2.43 -2.78 0.37; O 0.99 -0.84 1.40; C -2.80 -0.79 -1.77; H -3.65 -0.39 -2.36; H -3.18 -1.23 -0.84; H -2.30 -1.58 -2.34; P -1.62 0.53 -1.35; C -2.64 1.79 -0.55; H -3.00 1.40 0.41; H -3.49 2.08 -1.19; H -2.02 2.67 -0.34; C -1.20 1.26 -2.97; H -0.55 2.13 -2.81; H -2.11 1.57 -3.51; H -0.65 0.53 -3.58; Zn -0.37 0.76 2.41; C -2.05 -0.31 2.60; H -2.42 -0.61 1.60; H -2.87 0.30 3.04; C -1.83 -1.57 3.46; H -1.51 -1.30 4.48; H -1.02 -2.19 3.04; H -2.72 -2.21 3.54; C 0.49 2.27 1.34; H -0.12 3.17 1.52; H 0.47 2.18 0.23; C 1.94 2.52 1.77; H 2.57 1.63 1.58; H 2.00 2.72 2.85; H 2.41 3.37 1.25"}], "lowest_complexes_found": [{"what": "the reactants' complex", "enthalpy_over_the_free_reactants_at_298_K_kJ_mol": {"ωB97M-V": -67.8, "PW6B95-D3(BJ)": -72.5, "PBE0-D3(BJ)": -64.0, "r²SCAN-D4": -70.3, "range": "8.5 kJ/mol, 12% of their mean size", "signs": "agree"}, "entropy_at_298_K_J_mol_K": -210.9, "parting": ["Cu–O 1.99 Å, order 0.33; summed over that group's 2 donor atoms, 0.76", "Zn–C 1.98 Å, order 0.96"], "forming": ["Cu–C 3.54 Å, order 0.00", "Zn–O 2.21 Å, order 0.12"], "charge_on_the_first_reactants_atoms_e": 0.21}]}], "rates": {"caution": "Some of these results are doubtful; see the notes after them.", "°C": [100, 200, 300, 400], "log10_rate_constant_cm3_per_molecule_and_s": {"ωB97M-V": [-13.6, -14.4, -14.8, -15.1], "PW6B95-D3(BJ)": [-13.5, -14.3, -14.7, -15.0], "PBE0-D3(BJ)": [-14.3, -14.9, -15.3, -15.5], "r²SCAN-D4": [-14.1, -14.7, -15.1, -15.4], "range": [0.8, 0.6, 0.6, 0.5]}, "ωB97M-V_log10_chance_per_collision": [-4.0, -4.8, -5.3, -5.6], "ωB97M-V_limited_at_300_°C_by": "a saddle", "ωB97M-V_tunnelling_factor_at_the_highest_saddle": [1.0, 1.0, 1.0, 1.0], "notes_on_the_results": {"caution": ["The other search's path has no rate, and may lie lower, so the real rate may be far higher than the one given."]}}, "doubts": ["Some of these results are doubtful; see the notes after them."], "notes_on_the_results": {"doubts": ["DFT didn't confirm the potential's lowest saddle for a stage of the singlet path, so the one given is from its next, which was up to 39 kJ/mol higher.", "Its highest saddle lies below the free reactants in electronic energy, where transition-state theory overstates the rate. No barrier was sought on the way into the complex before it.", "The other search's path has no rate, and may lie lower, so the real rate may be far higher than the one given."]}, "run_times": ["search over shapes, conformers and spins, with the learned potential OrbMol-v2 (28 atoms): 76 s on 16 vCPUs (AMD EPYC).", "ωB97X-D3(BJ) relaxations and vibrations, and single points in four functionals, in PySCF (28 atoms): 3,054 s on 16 vCPUs (AMD EPYC).", "search over shapes, conformers and spins, with the learned potential OrbMol-v2, 3 runs (15 to 22 atoms): 30 to 74 s each on 4 vCPUs (AMD EPYC).", "ωB97X-D3(BJ) relaxations and vibrations, and single points in four functionals, in PySCF, 3 runs (15 to 22 atoms): 303 to 2,229 s each on 8 vCPUs (AMD EPYC).", "search for a reaction's path, with the learned potential OrbMol-v2 (43 atoms): 5,090 s on 16 vCPUs (AMD EPYC).", "ωB97X-D3(BJ) saddle search and vibrations, and single points in four functionals, in PySCF, 2 runs (43 atoms): 16,621 to 56,103 s each on 32 vCPUs (AMD EPYC, Intel Xeon).", "ωB97X-D3(BJ) relaxation of a complex, its vibrations, and single points in four functionals, in PySCF, 2 runs (43 atoms): 11,460 to 24,581 s each on 32 vCPUs (AMD EPYC).", "search for a reaction's path, with the learned potential OrbMol-v2 (43 atoms): 2,755 s on 32 vCPUs (Intel Xeon)."]}